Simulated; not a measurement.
{"formula": "CsAg2Br3", "space_group": "Cmcm", "property": "effective masses", "method": {"name": "r²SCAN+rVV10 without spin–orbit coupling or phonons, as the bare bands' conductivity masses, averaged over each edge's carriers at 300 K", "program": "The DFT code and BoltzTraP2 26.3.1", "known_error": "In our tests against HSE06 with spin–orbit coupling, r²SCAN's mean masses were 8% off for the electrons of 12 semiconductors and 13% off for the holes of nine, which were mostly too light."}, "notes": ["A carrier's mass is the harmonic mean over directions.", "The distance to the next band is the least at one k-point, among the states within 0.1 eV of the edge.", "The remaining notes are on the crystal's structure and ground state.", "r²SCAN+rVV10 puts Cu's and Ag's filled d levels too high, so such a compound's gap is typically 1 to 2 eV too narrow, and can close."], "structure": {"cell": {"a": 10.456, "b": 12.946, "c": 5.803}, "sites": [["Cs", "4c", 0, 0.1986, 0.25], ["Ag", "8e", 0.322, 0, 0], ["Br", "4c", 0, 0.6171, 0.25], ["Br", "8g", 0.2013, 0.8594, 0.25]], "relaxed_in": "r²SCAN+rVV10", "starting_structure": "a guess, made by putting other elements into another crystal's structure, and relaxing or resizing it with learned potentials"}, "values": {"electron_mass_mₑ": 0.36, "electron_masses_by_direction_mₑ": {"along b": 0.33, "along a": 0.36, "along c": 0.4}, "electron_density_of_states_mass_mₑ": 0.35, "effective_density_of_conduction_states_at_300_K_per_cm3": 5.2e+18, "conduction_bottom_at": "Γ", "distance_to_the_next_conduction_band_eV": 1.64, "hole_mass_mₑ": 2.4, "hole_masses_by_direction_mₑ": {"along a": 1.6, "along b": 2.3, "along c": 5.5}, "hole_density_of_states_mass_mₑ": 2.6, "effective_density_of_valence_states_at_300_K_per_cm3": 1.1e+20, "valence_top_at": "Γ", "distance_to_the_next_valence_band_eV": 0.02}, "ground_state": {"method": "r²SCAN+rVV10", "program": "dft", "energy_above_hull_meV_per_atom": 21, "magnetic_order": "none"}, "run_times": {"this_property": ["r²SCAN+rVV10 single point with band energies, 6 runs (12 atoms, 32 k-points): from 9 s (bands at 33 k-points) to 26 s (bands at 320 k-points) on 16 vCPUs (Intel Xeon), summing to 1.9 min.", "BoltzTraP2, band interpolation and Boltzmann transport (12 atoms, 7 bands, 476 irreducible k-points): 10 s on 4 vCPUs (AMD EPYC).", "Together these used 31 vCPU-minutes."]}}